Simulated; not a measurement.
{"series": "Selective deposition: each precursor on a layer of CF₃COOH [trifluoroacetic acid] on bare Ru(0001)", "what_changes": "the precursor", "about": "These values are gathered from the members' own records, and the series may have further members that aren't given here. A pair of members is compared in the methods that have both. The methods disagree on it if two put it in opposite orders, each by more than any stated margin, and it's otherwise too close to tell if one is within that margin. Signs are counted likewise. A percentage is null where the mean size is within the margin. Agreement between methods doesn't show that they're right.", "quantities": [{"quantity": "the whole precursor's adsorption energy on the full layer, in eV", "methods_and_checks": ["Plane-wave PAW DFT on slabs in the DFT code. Learned potentials proposed the structures, r²SCAN+rVV10 converged them, and any other method is a single point on those. Energies have no zero-point terms. Each member has the fastest of its searched reactions, by transition-state theory at 250 °C and 10 Pa, so the sort can change along the series. A product can fall back until its by-product leaves, or until a further step uses it up, which is assumed to take a second. An H atom that splits off an arriving molecule on a metal is assumed not to return. The layer is one packing in a small periodic cell, on an ideal slab, and a missing molecule repeats in every cell. A real layer has a range of gaps, and boundaries and dirt, and can spread aside to make room. A co-reactant can also change it, as by hydrolysing a silane's remaining ligands. So these numbers don't say whether a real film grows. No barrier in a layer has been checked against a measurement. Forty cases on layers were searched again, from another seed and with twice the effort. In r²SCAN+rVV10, 76 bound states moved by 0.06 eV on average (5% of the binding), and three were lower by 0.2 to 0.9 eV. 126 reactions' tops moved by 0.15 eV (13% of their mean distance from the gas's level): 12 were lower by 0.2 to 1.3 eV, and 14 higher by 0.2 to 1.0. So the fastest rate at 250 °C moved over a hundredfold on 17 of 75 faces. Both searches share their potentials and their rules for sites, and can miss the same path. These are calculated steps on ideal slabs, and no forecast of whether or where a film grows, even where the methods agree. A rule that we built on such steps called 22 of 50 published cases of selective deposition rightly (44%), where always saying “no selectivity” gets 25."], "members": [{"member": "Hf(NMe₂)₄ [tetrakis(dimethylamido)hafnium]", "note": "It's held by a transfer of charge, with no bond, and so this depends on its coverage.", "r²SCAN+rVV10": -0.95, "rev-vdW-DF2": -0.8, "optB88-vdW": -1.18}, {"member": "HfCl₄ [hafnium tetrachloride]", "r²SCAN+rVV10": -0.35, "rev-vdW-DF2": -0.27, "optB88-vdW": -0.45}, {"member": "Ru(EtCp)₂ [bis(ethylcyclopentadienyl)ruthenium]", "r²SCAN+rVV10": -0.85, "rev-vdW-DF2": -0.73, "optB88-vdW": -1.08}, {"member": "Ru(tmm)(CO)₃ [tricarbonyl(trimethylenemethane)ruthenium]", "r²SCAN+rVV10": -0.36, "rev-vdW-DF2": -0.27, "optB88-vdW": -0.45}, {"member": "RuO₄ [ruthenium tetroxide]", "note": "It binds more strongly beyond a barrier to its entry.", "r²SCAN+rVV10": -0.3, "rev-vdW-DF2": -0.19, "optB88-vdW": -0.33}]}, {"quantity": "the energy of the fastest reaction's top on the full layer, from the reactants, in eV"}, {"quantity": "the whole precursor's adsorption energy on the layer with one molecule missing, in eV", "methods_and_checks": ["Plane-wave PAW DFT on slabs in the DFT code. Learned potentials proposed the structures, r²SCAN+rVV10 converged them, and any other method is a single point on those. Energies have no zero-point terms. Each member has the fastest of its searched reactions, by transition-state theory at 250 °C and 10 Pa, so the sort can change along the series. A product can fall back until its by-product leaves, or until a further step uses it up, which is assumed to take a second. An H atom that splits off an arriving molecule on a metal is assumed not to return. The layer is one packing in a small periodic cell, on an ideal slab, and a missing molecule repeats in every cell. A real layer has a range of gaps, and boundaries and dirt, and can spread aside to make room. A co-reactant can also change it, as by hydrolysing a silane's remaining ligands. So these numbers don't say whether a real film grows. No barrier in a layer has been checked against a measurement. Forty cases on layers were searched again, from another seed and with twice the effort. In r²SCAN+rVV10, 76 bound states moved by 0.06 eV on average (5% of the binding), and three were lower by 0.2 to 0.9 eV. 126 reactions' tops moved by 0.15 eV (13% of their mean distance from the gas's level): 12 were lower by 0.2 to 1.3 eV, and 14 higher by 0.2 to 1.0. So the fastest rate at 250 °C moved over a hundredfold on 17 of 75 faces. Both searches share their potentials and their rules for sites, and can miss the same path. These are calculated steps on ideal slabs, and no forecast of whether or where a film grows, even where the methods agree. A rule that we built on such steps called 22 of 50 published cases of selective deposition rightly (44%), where always saying “no selectivity” gets 25."], "members": [{"member": "Hf(NMe₂)₄ [tetrakis(dimethylamido)hafnium]", "note": "It's held by a transfer of charge, with no bond, and so this depends on its coverage.", "r²SCAN+rVV10": -0.88, "rev-vdW-DF2": -0.76, "optB88-vdW": -1.11}, {"member": "HfCl₄ [hafnium tetrachloride]", "r²SCAN+rVV10": -0.34, "rev-vdW-DF2": -0.26, "optB88-vdW": -0.43}, {"member": "Ru(EtCp)₂ [bis(ethylcyclopentadienyl)ruthenium]", "r²SCAN+rVV10": -0.94, "rev-vdW-DF2": -0.84, "optB88-vdW": -1.2}, {"member": "Ru(tmm)(CO)₃ [tricarbonyl(trimethylenemethane)ruthenium]", "r²SCAN+rVV10": -0.35, "rev-vdW-DF2": -0.25, "optB88-vdW": -0.44}, {"member": "RuO₄ [ruthenium tetroxide]", "note": "It binds more strongly beyond a barrier to its entry.", "r²SCAN+rVV10": -0.32, "rev-vdW-DF2": -0.18, "optB88-vdW": -0.31}]}, {"quantity": "the energy of the fastest reaction's top on the layer with one molecule missing, from the reactants, in eV"}]}